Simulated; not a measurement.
{"formula": "GeTe2F12", "space_group": "Pnnm", "property": "phonon spectrum", "method": {"name": "harmonic phonons by finite displacements in r²SCAN+rVV10", "program": "The DFT code for the forces and phonopy 4.13 for the interpolation, with our own scripts for the force constants and sums", "known_error": "In our tests of r²SCAN on insulators without moments, the highest optical frequency at Γ, without any longitudinal shift, was typically 1.3% from the measured one (91 crystals) and the entropy at 298 K 1.2% (62), with nine in ten within about 6 and 4%, but one soft polar mode was 30% too low."}, "notes": ["The force constants are from frozen waves at 8 distinct wavevectors, on a superlattice that is at least 12 Å across.", "The LO–TO splitting is from Born charges and ε∞ found by perturbation theory with r²SCAN.", "The optical frequencies at Γ are without the shift of the longitudinal modes.", "The sums over the modes are given whether or not the crystal survives to each temperature, and leave out anharmonicity and thermal expansion.", "An instability between the calculated wavevectors could be missed, as could a weak one to a uniform strain.", "The Debye temperature is that of a Debye spectrum with the same mean frequency, and can lie far from the usual one, which rests on the sound waves.", "The dispersion's lines are in the reciprocal axes of the conventional cell, and run from Γ up to the wave that doubles the primitive cell. A point with * is interpolated, which is least sure for the lowest branches, and can make a real mode imaginary. At ζ = 0 the longitudinal modes have their shift for that direction.", "Wavevectors q are in the reciprocal axes of the conventional cell.", "The values leave out spin–orbit coupling.", "The remaining notes are on the crystal's structure and ground state.", "The gap of a halide in r²SCAN+rVV10 is typically 25 to 35% too narrow, by our tests."], "caution": "The crystal's structure or ground state is in some doubt; see the notes after the results.", "values": {"has_imaginary_modes": false, "highest_frequency_cm-1": 703, "optical_frequencies_at_gamma_cm-1": [39, 40, 54, 58, 60, 62, 70, 75, 81, 83, 90, 94, 95, 99, 105, 118, 121, 121, 125, 126, 135, 139, 141, 150, 157, 160, 163, 163, 165, 168, 172, 172, 183, 210, 210, 217, 219, 223, 234, 240, 256, 256, 261, 268, 270, 279, 283, 287, 292, 300, 302, 309, 316, 324, 331, 333, 333, 336, 336, 337, 341, 368, 372, 422, 425, 432, 484, 540, 545, 553, 558, 583, 612, 612, 615, 625, 629, 630, 631, 631, 635, 638, 658, 667, 682, 684, 695], "highest_longitudinal_frequency_at_gamma_cm-1": 701, "frequencies_at_zone_boundary_cm-1": {"q = (1/2, 1/2, 0)": [18, 18, 28, 28, 56, 56, 59, 59, 67, 67, 85, 85, 94, 94, 94, 94, 99, 99, 112, 112, 123, 123, 125, 125, 136, 136, 154, 154, 164, 164, 164, 164, 172, 172, 179, 179, 215, 215, 216, 216, 231, 231, 254, 254, 255, 255, 263, 263, 283, 283, 294, 294, 300, 300, 316, 316, 329, 329, 333, 333, 335, 335, 335, 335, 377, 377, 424, 424, 474, 474, 542, 542, 557, 557, 594, 594, 623, 623, 626, 626, 629, 629, 632, 632, 639, 639, 678, 678, 702, 702], "q = (0, 1/2, 0)": [26, 26, 27, 27, 48, 48, 60, 60, 63, 63, 85, 85, 86, 86, 96, 96, 99, 99, 114, 114, 123, 123, 139, 139, 141, 141, 159, 159, 159, 159, 162, 162, 177, 177, 189, 189, 210, 210, 221, 221, 227, 227, 251, 251, 262, 262, 271, 271, 284, 284, 287, 287, 301, 301, 313, 313, 327, 327, 335, 335, 337, 337, 339, 339, 371, 371, 424, 424, 455, 455, 542, 542, 570, 570, 614, 614, 617, 617, 627, 627, 632, 632, 634, 634, 661, 661, 678, 678, 691, 691], "q = (1/2, 0, 0)": [27, 27, 39, 39, 53, 53, 61, 61, 68, 68, 75, 75, 89, 89, 96, 96, 102, 102, 111, 111, 124, 124, 128, 128, 136, 136, 159, 159, 162, 162, 164, 164, 167, 167, 178, 178, 215, 215, 221, 221, 225, 225, 248, 248, 261, 261, 265, 265, 282, 282, 293, 293, 305, 305, 313, 313, 329, 329, 333, 333, 335, 335, 335, 335, 376, 376, 424, 424, 462, 462, 542, 542, 569, 569, 594, 594, 622, 622, 626, 626, 627, 627, 633, 633, 639, 639, 682, 682, 699, 699], "q = (1/2, 0, 1/2)": [30, 30, 50, 50, 52, 52, 63, 63, 65, 65, 70, 70, 84, 84, 102, 102, 112, 112, 119, 119, 123, 123, 134, 134, 138, 138, 145, 145, 145, 145, 162, 162, 172, 172, 178, 178, 196, 196, 222, 222, 246, 246, 248, 248, 269, 269, 275, 275, 278, 278, 302, 302, 304, 304, 307, 307, 323, 323, 330, 330, 338, 338, 341, 341, 375, 375, 427, 427, 482, 482, 543, 543, 554, 554, 601, 601, 623, 623, 625, 625, 626, 626, 635, 635, 644, 644, 686, 686, 686, 686], "q = (0, 1/2, 1/2)": [33, 33, 46, 46, 48, 48, 55, 55, 65, 65, 70, 70, 93, 93, 99, 99, 110, 110, 116, 116, 119, 119, 130, 130, 146, 146, 151, 151, 154, 154, 163, 163, 166, 166, 178, 178, 201, 201, 216, 216, 247, 247, 249, 249, 270, 270, 278, 278, 286, 286, 295, 295, 302, 302, 309, 309, 323, 323, 331, 331, 339, 339, 342, 342, 369, 369, 428, 428, 482, 482, 545, 545, 551, 551, 593, 593, 625, 625, 630, 630, 635, 635, 640, 640, 653, 653, 676, 676, 688, 688], "q = (1/2, 1/2, 1/2)": [37, 37, 52, 52, 55, 55, 60, 60, 67, 67, 70, 70, 83, 83, 107, 107, 112, 112, 112, 112, 119, 119, 131, 131, 142, 142, 143, 143, 146, 146, 163, 163, 170, 170, 178, 178, 208, 208, 211, 211, 243, 243, 254, 254, 268, 268, 276, 276, 278, 278, 299, 299, 305, 305, 307, 307, 324, 324, 328, 328, 338, 338, 341, 341, 375, 375, 450, 450, 455, 455, 548, 548, 567, 567, 587, 587, 622, 622, 627, 627, 629, 629, 634, 634, 645, 645, 681, 681, 690, 690], "q = (0, 0, 1/2)": [41, 41, 48, 48, 50, 50, 53, 53, 69, 69, 73, 73, 85, 85, 99, 99, 108, 108, 109, 109, 121, 121, 135, 135, 138, 138, 149, 149, 155, 155, 161, 161, 169, 169, 183, 183, 205, 205, 212, 212, 243, 243, 256, 256, 268, 268, 277, 277, 287, 287, 297, 297, 298, 298, 310, 310, 323, 323, 330, 330, 338, 338, 342, 342, 368, 368, 452, 452, 453, 453, 546, 546, 566, 566, 585, 585, 626, 626, 629, 629, 637, 637, 639, 639, 653, 653, 681, 681, 683, 683]}, "dispersion_cm-1": {"(ζ, 0, 0)": {"ζ = 0": [0, 0, 0, 39, 40, 54, 60, 62, 62, 70, 75, 81, 83, 90, 94, 95, 99, 105, 118, 121, 125, 125, 126, 135, 139, 150, 157, 159, 160, 163, 163, 165, 168, 172, 172, 183, 210, 210, 217, 219, 223, 234, 240, 256, 256, 263, 268, 270, 279, 283, 287, 300, 302, 306, 309, 316, 324, 331, 333, 333, 336, 336, 337, 341, 368, 378, 422, 425, 432, 484, 540, 545, 553, 578, 583, 613, 615, 617, 625, 630, 631, 631, 635, 638, 648, 658, 667, 684, 695, 701], "ζ = 1/4*": [15, 22, 27, 36, 44, 57, 62, 64, 65, 68, 74, 78, 85, 90, 92, 95, 103, 107, 110, 122, 122, 123, 126, 129, 139, 144, 159, 159, 159, 161, 162, 165, 169, 170, 175, 182, 212, 212, 219, 220, 223, 231, 242, 253, 260, 262, 265, 269, 280, 286, 287, 297, 304, 306, 310, 316, 325, 332, 332, 333, 335, 335, 336, 339, 372, 377, 422, 424, 443, 478, 541, 544, 558, 576, 585, 614, 615, 619, 624, 628, 630, 631, 632, 635, 637, 651, 676, 682, 698, 699], "ζ = 1/2": [27, 27, 39, 39, 53, 53, 61, 61, 68, 68, 75, 75, 89, 89, 96, 96, 102, 102, 111, 111, 124, 124, 128, 128, 136, 136, 159, 159, 162, 162, 164, 164, 167, 167, 178, 178, 215, 215, 221, 221, 225, 225, 248, 248, 261, 261, 265, 265, 282, 282, 293, 293, 305, 305, 313, 313, 329, 329, 333, 333, 335, 335, 335, 335, 376, 376, 424, 424, 462, 462, 542, 542, 569, 569, 594, 594, 622, 622, 626, 626, 627, 627, 633, 633, 639, 639, 682, 682, 699, 699]}, "(0, ζ, 0)": {"ζ = 0": [0, 0, 0, 39, 40, 54, 58, 61, 62, 70, 75, 83, 88, 90, 94, 95, 99, 105, 118, 121, 121, 126, 135, 139, 141, 143, 150, 157, 160, 163, 163, 165, 172, 172, 183, 204, 210, 210, 217, 219, 223, 234, 240, 256, 261, 268, 270, 273, 279, 283, 287, 292, 300, 302, 309, 316, 324, 333, 333, 336, 336, 337, 337, 341, 371, 372, 422, 425, 432, 484, 540, 545, 558, 576, 612, 613, 615, 623, 625, 629, 630, 631, 631, 638, 658, 667, 671, 682, 684, 698], "ζ = 1/4*": [14, 15, 27, 36, 36, 56, 57, 62, 62, 67, 79, 83, 88, 88, 89, 98, 98, 108, 112, 119, 120, 126, 137, 139, 142, 142, 148, 157, 160, 162, 164, 168, 173, 175, 181, 200, 210, 210, 219, 220, 223, 232, 243, 258, 258, 267, 269, 272, 281, 284, 286, 290, 301, 302, 310, 315, 325, 330, 335, 336, 336, 337, 338, 340, 371, 372, 422, 424, 439, 475, 541, 544, 563, 575, 613, 613, 615, 621, 626, 628, 632, 632, 632, 637, 659, 664, 674, 681, 686, 696], "ζ = 1/2": [26, 26, 27, 27, 48, 48, 60, 60, 63, 63, 85, 85, 86, 86, 96, 96, 99, 99, 114, 114, 123, 123, 139, 139, 141, 141, 159, 159, 159, 159, 162, 162, 177, 177, 189, 189, 210, 210, 221, 221, 227, 227, 251, 251, 262, 262, 271, 271, 284, 284, 287, 287, 301, 301, 313, 313, 327, 327, 335, 335, 337, 337, 339, 339, 371, 371, 424, 424, 455, 455, 542, 542, 570, 570, 614, 614, 617, 617, 627, 627, 632, 632, 634, 634, 661, 661, 678, 678, 691, 691]}, "(0, 0, ζ)": {"ζ = 0": [0, 0, 0, 39, 40, 54, 58, 60, 62, 70, 75, 81, 83, 90, 95, 99, 99, 105, 118, 121, 123, 125, 126, 135, 139, 141, 150, 157, 163, 163, 165, 168, 172, 172, 183, 198, 210, 210, 217, 223, 230, 240, 256, 256, 261, 263, 268, 270, 283, 284, 287, 292, 300, 302, 309, 316, 324, 331, 333, 333, 336, 337, 339, 341, 368, 372, 422, 425, 432, 484, 540, 553, 558, 583, 594, 612, 613, 625, 629, 630, 631, 631, 635, 638, 658, 667, 672, 682, 684, 695], "ζ = 1/4*": [18, 21, 40, 46, 48, 52, 54, 55, 60, 71, 75, 81, 84, 89, 94, 103, 103, 105, 116, 118, 123, 125, 129, 130, 136, 144, 144, 149, 157, 164, 165, 166, 166, 175, 187, 189, 207, 208, 216, 219, 229, 249, 253, 257, 261, 270, 270, 275, 284, 288, 290, 294, 300, 303, 307, 315, 322, 330, 330, 332, 335, 339, 340, 342, 368, 369, 434, 438, 442, 471, 550, 551, 554, 583, 584, 593, 622, 628, 630, 632, 634, 634, 634, 638, 656, 660, 678, 680, 685, 690], "ζ = 1/2": [41, 41, 48, 48, 50, 50, 53, 53, 69, 69, 73, 73, 85, 85, 99, 99, 108, 108, 109, 109, 121, 121, 135, 135, 138, 138, 149, 149, 155, 155, 161, 161, 169, 169, 183, 183, 205, 205, 212, 212, 243, 243, 256, 256, 268, 268, 277, 277, 287, 287, 297, 297, 298, 298, 310, 310, 323, 323, 330, 330, 338, 338, 342, 342, 368, 368, 452, 452, 453, 453, 546, 546, 566, 566, 585, 585, 626, 626, 629, 629, 637, 637, 639, 639, 653, 653, 681, 681, 683, 683]}}, "density_of_states": {"bin_width_cm-1": 40, "percent_of_modes": [3, 10, 10, 10, 8, 6, 8, 8, 9, 2, 2, 2, 0, 3, 3, 10, 3, 3]}, "mean_frequency_cm-1": 298, "mean_frequency_by_element_cm-1": {"Ge": 315, "Te": 178, "F": 317}, "debye_temperature_of_the_mean_frequency_K": 572, "widest_gap_cm-1": 56, "branch_groups": [{"branches": 64, "range_cm-1": [0, 343], "kinetic_energy_percent": {"F": 78, "Te": 16}}, {"branches": 2, "range_cm-1": [368, 378], "kinetic_energy_percent": {"F": 71, "Ge": 27}}, {"branches": 4, "range_cm-1": [422, 484], "kinetic_energy_percent": {"F": 99}}, {"branches": 20, "range_cm-1": [540, 703], "kinetic_energy_percent": {"F": 85}}], "zero_point_energy_meV_per_atom": 55.5, "vibrational_free_energy_meV_per_atom": {"50 K": 55, "100 K": 52, "200 K": 38, "298 K": 15, "600 K": -92, "1000 K": -291}, "vibrational_entropy_J_per_K_mol_atoms": {"50 K": 3.3, "100 K": 8.7, "200 K": 18.3, "298 K": 25.8, "600 K": 41.3, "1000 K": 53.5}, "isochoric_heat_capacity_J_per_K_mol_atoms": {"50 K": 5.2, "100 K": 10.6, "200 K": 17.1, "298 K": 20.3, "600 K": 23.5, "1000 K": 24.4}, "isochoric_specific_heat_at_298_K_J_per_g_K": 0.547, "mean_on_site_force_constant_N_per_m": {"Ge": 581, "Te": 518, "F": 157}, "rms_displacement_along_one_axis_at_298_K_Å": {"Ge": 0.123, "Te": 0.134, "F": 0.169}, "rms_displacement_along_one_axis_at_0_K_Å": {"Ge": 0.04, "Te": 0.041, "F": 0.071}, "rms_displacement_by_axis_at_298_K_Å": {"Ge": {"a": 0.137, "b": 0.11, "c": 0.12}, "Te": {"a": 0.137, "b": 0.135, "c": 0.128}, "F": {"a": 0.17, "b": 0.167, "c": 0.17}}}, "structure": {"cell": {"a": 6.627, "b": 11.17, "c": 6.262}, "sites": [["Ge", "2a", 0, 0, 0], ["Te", "4g", 0.3762, 0.3008, 0], ["F", "4g", 0.1664, 0.1262, 0], ["F", "4g", 0.3775, 0.6189, 0], ["F", "8h", 0.0125, 0.7024, 0.2893], ["F", "8h", 0.1533, 0.9289, 0.2018]], "relaxed_in": "r²SCAN+rVV10", "starting_structure": "a guess, made by putting other elements into another crystal's structure, and relaxing or resizing it with learned potentials"}, "ground_state": {"method": "r²SCAN+rVV10", "program": "dft", "energy_above_hull_meV_per_atom": 0, "magnetic_order": "none"}, "notes_on_the_results": {"notes": ["The zone's boundary is listed only where a wave doubles the cell. The softest mode there has 44% of its kinetic energy on F, 42% on Te and 13% on Ge. F moves furthest.", "The remaining notes are on the crystal's structure and ground state.", "The crystal's relaxation moved far from the starting structure."]}, "run_times": {"this_property": ["r²SCAN+rVV10 single point (30 atoms, 32 k-points): 35 s on 4 vCPUs (AMD EPYC).", "r²SCAN+rVV10 single point, 116 runs: from 12 s (30 atoms, 32 k-points) to 49 s (60 atoms, 16 k-points) on 16 vCPUs (AMD EPYC), summing to 52 min.", "r²SCAN DFPT permittivity and Born charges with their ground state (30 atoms, 24 k-points, further k-points of its own for the field's response): 21 s on 16 vCPUs (AMD EPYC).", "phonopy, phonon spectrum and thermal properties from given force constants (30 atoms): 6 s on 4 vCPUs (AMD EPYC).", "phonopy, phonon density of states from given force constants (30 atoms): 3 s on 4 vCPUs (AMD EPYC).", "phonopy, phonon dispersion from given force constants (30 atoms): 2 s on 4 vCPUs (AMD EPYC).", "Together these used 14 vCPU-hours."]}}